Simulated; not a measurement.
{"property": "segregation of a dopant, solute or vacancy to a planar fault", "host": "Ru", "host_structure": "hcp", "fault": "coherent twin boundary on (1 0 -1 2)", "guest": "Cu on a site of Ru", "series": ["Guests on sites of Ru at the coherent twin boundary on (1 0 -1 2) in hcp Ru"], "definition": "A segregation energy is that of the cell with the guest at a site, less that with it at the reference, 8.2 Å from the fault's middle. A negative one means that the fault binds the guest. The crystal is mirrored across the boundary.", "method": "r²SCAN, with plane waves and PAW, in a fixed periodic cell of 264 sites, in which the faults lie 17 Å apart and the guest 10.3 Å from its images. The learned potential PET-MAD, which knows no charge, relaxed 15 starts, with the guest or its neighbours pushed off each site. r²SCAN relaxed every atom, from each ideal site, keeping each start's symmetry. The plane waves faded out smoothly about a cutoff of 450 eV, with Gaussian smearing of 0.2 eV, and energies are taken to zero width. It was relaxed on 3×3×1 k-points, and its energy is on 6×6×2. The DFT code's search for lower electronic states ran on each final structure, on the coarser mesh, and included magnetic ones. PBEsol and RPBE repeated the main sites as single points on r²SCAN's structures, at 360 and 360 eV. The structures were scaled by 0.996 for PBEsol and 1.011 for RPBE, which brings the pure host to that functional's own volume. There is no spin–orbit coupling, and no vibration or temperature. Neighbours are listed out to 3.22 Å, or to 1.22 times the nearest one's distance if that is more.", "known_errors": "These segregation energies haven't been checked against measurements. Wider or longer cells, or denser k-meshes, moved the energies of ten substitutional solutes in nonmagnetic elemental metals by 0.005 eV (5%) on average, and at most by 0.02. Larger cells weren't tried in compounds. A search with three times the starts and no symmetry changed one of 13 cases drawn at random, none of them an interstitial, by over 0.01 eV. That was Ni in TiN, by 0.06, which can leave its site in several directions. A metal's expansion is an estimate, corrected by the finer mesh's stress and a guessed stiffness, and can differ by 0.05 Å from its relaxed structure's.", "doubts": ["Some of these results are doubtful; see the notes after them."], "segregation_energy_on_the_tighter_site_in_the_fault's_middle_plane_eV": {"r2SCAN": -0.457, "PBEsol": -0.492, "RPBE": -0.388}, "agreement": "The methods agree on the sign. They span 0.104, or 23% of their mean size.", "sites": [{"height_ang": 0.0, "segregation_energy_eV": {"r2SCAN": -0.457, "PBEsol": -0.492, "RPBE": -0.388}, "r2SCAN": {"without_the_guest": {"neighbours_ang": "4 Ru at 2.530, 1 Ru at 2.589, 4 Ru at 2.641, 2 Ru at 2.704", "bader_charge_e": -0.01}, "neighbours_ang": "4 Ru at 2.523, 4 Ru at 2.596, 1 Ru at 2.645, 2 Ru at 2.743", "move_off_the_site_ang": 0.06, "bader_charge_e": 0.03, "segregation_on_the_coarser_mesh_eV": -0.472}}, {"height_ang": 0.0, "segregation_energy_eV": {"r2SCAN": 0.006, "PBEsol": 0.008, "RPBE": -0.036}, "r2SCAN": {"without_the_guest": {"neighbours_ang": "1 Ru at 2.589, 4 Ru at 2.669, 2 Ru at 2.704, 4 Ru at 2.928, 2 Ru at 2.934", "bader_charge_e": 0.01}, "neighbours_ang": "1 Ru at 2.561, 2 Ru at 2.690, 4 Ru at 2.712, 4 Ru at 2.925, 2 Ru at 2.964", "move_off_the_site_ang": 0.01, "bader_charge_e": 0.11, "segregation_on_the_coarser_mesh_eV": -0.002}}, {"height_ang": -1.31, "segregation_energy_eV": {"r2SCAN": -0.18}, "r2SCAN": {"without_the_guest": {"neighbours_ang": "1 Ru at 2.619, 2 Ru at 2.641, 2 Ru at 2.647, 2 Ru at 2.669, 2 Ru at 2.704, 2 Ru at 2.715, 1 Ru at 2.802", "bader_charge_e": -0.01}, "neighbours_ang": "2 Ru at 2.611, 2 Ru at 2.629, 1 Ru at 2.669, 2 Ru at 2.711, 2 Ru at 2.717, 2 Ru at 2.722, 1 Ru at 2.860", "move_off_the_site_ang": 0.03, "bader_charge_e": 0.07, "segregation_on_the_coarser_mesh_eV": -0.191}}, {"height_ang": -7.66, "segregation_energy_eV": {"r2SCAN": 0.036}, "r2SCAN": {"without_the_guest": {"neighbours_ang": "3 Ru at 2.635, 2 Ru at 2.644, 1 Ru at 2.652, 4 Ru at 2.704, 2 Ru at 2.709", "bader_charge_e": 0.0}, "neighbours_ang": "3 Ru at 2.645, 2 Ru at 2.652, 1 Ru at 2.662, 6 Ru at 2.710", "move_off_the_site_ang": 0.0, "bader_charge_e": 0.07, "segregation_on_the_coarser_mesh_eV": 0.025}}, {"height_ang": -8.18, "role": "the reference", "stands_at_eV": 0.0, "r2SCAN": {"without_the_guest": {"neighbours_ang": "4 Ru at 2.637, 2 Ru at 2.654, 2 Ru at 2.697, 2 Ru at 2.704, 2 Ru at 2.709", "bader_charge_e": 0.0}, "neighbours_ang": "1 Ru at 2.645, 3 Ru at 2.652, 2 Ru at 2.659, 2 Ru at 2.700, 4 Ru at 2.711", "move_off_the_site_ang": 0.0, "bader_charge_e": 0.07}}], "relaxation_volume_at_the_reference_from_the_cell's_pressure_r2SCAN_ang3": -1.2, "clean_fault_r2SCAN": {"energy_mJ_per_m2": 981, "expansion_along_the_normal_ang": 0.09, "volume_for_each_site_ang3": 13.57}, "perfect_crystal_r2SCAN": {"space_group": "P6_3/mmc (194)", "unstrained_cell_to_which_the_indices_refer": {"a_ang": 2.704, "b_ang": 2.704, "c_ang": 4.263, "alpha": 90.0, "beta": 90.0, "gamma": 120.0}, "bulk_modulus_at_fixed_shape_and_sites_GPa": 338}, "structures_r2SCAN": {"about": "The atoms are those nearest the guest, in Å from it, with z along the fault's normal.", "cell_ang": [[8.113, -6.333, 0.0], [8.113, 6.333, 0.0], [0.0, 0.0, 34.85]], "at_a_height_of_0.0_ang": ["Cu 0.000 0.000 0.000", "Ru -1.333 -0.939 -1.925", "Ru -1.333 -0.939 1.925", "Ru 1.333 -0.939 -1.925", "Ru 1.333 -0.939 1.925", "Ru -1.353 1.781 -1.318", "Ru -1.353 1.781 1.318", "Ru 1.353 1.781 -1.318", "Ru 1.353 1.781 1.318", "Ru 0.000 -2.645 0.000", "Ru 2.742 -0.063 0.000", "Ru -2.742 -0.063 0.000", "Ru 0.000 0.810 -3.425", "Ru 0.000 0.810 3.425", "Ru 0.000 3.682 0.000", "Ru 2.687 -2.647 0.000", "Ru -2.687 -2.647 0.000", "Ru 0.000 -2.929 -2.890", "Ru 0.000 -2.929 2.890", "Ru -2.701 0.812 -3.438", "Ru -2.701 0.812 3.438", "Ru 2.701 0.812 -3.438", "Ru 2.701 0.812 3.438", "Ru 0.000 3.394 -2.913", "Ru 0.000 3.394 2.913", "Ru -2.706 3.674 0.000", "Ru 2.706 3.674 0.000", "Ru 4.064 -0.948 -1.958", "Ru 4.064 -0.948 1.958", "Ru -4.064 -0.948 -1.958"], "at_the_reference": ["Cu 0.000 0.000 0.000", "Ru 0.000 -0.298 -2.628", "Ru 0.000 2.596 0.540", "Ru -1.341 0.875 2.114", "Ru 1.341 0.875 2.114", "Ru 1.344 -2.023 -1.082", "Ru -1.344 -2.023 -1.082", "Ru 1.352 -1.740 1.560", "Ru -1.352 -1.740 1.560", "Ru 2.710 0.004 0.003", "Ru -2.710 0.004 0.003", "Ru -1.354 1.735 -1.585", "Ru 1.354 1.735 -1.585", "Ru 0.000 -0.869 3.644", "Ru 2.702 -0.275 -2.617", "Ru -2.702 -0.275 -2.617", "Ru -2.700 2.584 0.518", "Ru 2.700 2.584 0.518", "Ru 0.000 -3.743 0.521", "Ru 0.000 2.872 3.149", "Ru 0.000 -2.867 -3.157", "Ru 2.705 -0.865 3.648", "Ru -2.705 -0.865 3.648", "Ru 2.706 -3.744 0.520", "Ru -2.706 -3.744 0.520", "Ru -1.353 4.322 -1.063", "Ru 1.353 4.322 -1.063", "Ru -4.061 0.860 2.102", "Ru 4.056 -2.018 -1.063", "Ru 4.061 0.860 2.102"]}, "notes_on_the_results": {"doubts": ["The two farthest sites differ by 0.036 eV, or 8% of the largest energy near the fault, so the reference is that uncertain."]}, "run_times": ["r²SCAN relaxation of the perfect crystal, in the DFT code (2 atoms): 19 s on 8 vCPUs (AMD EPYC).", "a search of a boundary's structures on the learned potential PET-MAD (44 atoms): 78 s on 16 vCPUs (AMD EPYC).", "r²SCAN relaxation of a fault, with single points of it and of the perfect crystal, in the DFT code (44 atoms): 1,285 s on 16 vCPUs (AMD EPYC).", "a search of a guest's sites and forms on the learned potential PET-MAD (264 atoms): 110 s on 16 vCPUs (AMD EPYC).", "r²SCAN runs of the wide cell without a guest, in the DFT code, 2 runs (264 atoms): 501 to 813 s each on 16 vCPUs (AMD EPYC, Intel Xeon).", "r²SCAN relaxation and single point of a guest at one site, in the DFT code, 5 runs (264 atoms): 170 to 193 s each on one H200.", "PBEsol search for the perfect crystal's volume, in the DFT code (2 atoms): 7 s on 8 vCPUs (AMD EPYC).", "PBEsol single points on r²SCAN's structures, in the DFT code, 3 runs (264 atoms): 2,024 to 2,319 s each on 32 vCPUs (AMD EPYC, Intel Xeon).", "RPBE search for the perfect crystal's volume, in the DFT code (2 atoms): 9 s on 8 vCPUs (AMD EPYC).", "RPBE single points on r²SCAN's structures, in the DFT code, 3 runs (264 atoms): 2,401 to 2,624 s each on 32 vCPUs (AMD EPYC, Intel Xeon)."]}